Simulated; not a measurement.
{"reaction": "TiClI3 + HCl → TiCl2I2 + HI", "what": "Protolysis in the gas: the Cl of HCl takes the place of I on Ti, and that leaves with its H.", "about": "One reaction of two uncharged molecules in the gas. The first is a precursor for atomic layer or chemical vapour deposition, a fragment of one or the product of its earlier exchanges, and the other a co-reactant, etchant, by-product or radical that it may meet. Such reactions run where doses overlap, and are only analogues of those on a surface. The reaction was listed by rule, so the same pair may react faster in another way, and its molecules may never have been made. Each is taken as a monomer, though some, such as BH3 and many of Al's, dimerise. Formulas show which atoms are joined, and no multiple bonds.", "method": {"program": "PySCF 2.15.1, in Gaussian basis sets with density fitting. Elements beyond Kr have scalar-relativistic core potentials, and lighter ones no relativity.", "search": "The learned potential OrbMol-v2 searched each molecule's shapes, conformers and spins. It sought the path from random guesses with the bonds half made, and by drawing the free molecules together, and followed each saddle down on both sides. Isomers of one complex are taken to interconvert freely.", "structures": "The lowest few forms of each molecule and the lowest path's saddles were relaxed in ωB97X-D3(BJ), in def2-TZVP with def2-SVP on C and H. So were that path's intermediates, and the reactants' complex and the deepest one where the potential binds them by over 34 kJ/mol, in one whole spin. That functional also gave the harmonic vibrations (by finite differences), the dipoles, the Mayer bond orders and the Hirshfeld charges, whose free atoms are spherical, spin-restricted Hartree–Fock ones.", "energies": "Single points on those structures in def2-TZVPD, with no counterpoise correction. ωB97M-V is the main method, and each molecule has the spin that is lowest in it. Open shells are unrestricted, and so is a singlet saddle, pair's complex or molecule with a partly filled d shell, where ωB97X-D3(BJ) finds that lower. Those states were tested for stability only in that functional, from which the others start. The d⁰ molecules of Cr, Ru and Os were tested too, unless a doubt says otherwise, but are taken as open shells only where all four functionals prefer that by 8 kJ/mol or more, since exact exchange favours it. Other singlet molecules are restricted and untested. r²SCAN has no exact exchange, and usually puts barriers too low. Spin–orbit coupling is left out, but for the levels of free O, OH and halogen atoms, which are from separate first-order PBE0 runs in our DFT code.", "CCSD(T)": "On restricted Hartree–Fock orbitals with a frozen core, in def2-TZVPP, plus MP2's change on going to def2-QZVPP. It isn't extrapolated to a complete basis. Transition metals' outer s and p shells, and the d shells of Ga to Br and In to I, are correlated in these valence bases with no counterpoise correction, which overbinds their saddles and complexes (by up to 26 kJ/mol, or 39%, in a few tests in MP2).", "thermal_terms": "Ideal gases at 1 bar, of rigid rotors with unscaled harmonic vibrations, each in one conformer. The entropy of modes under about 100 cm⁻¹ is damped by Grimme's formula. All the methods share these terms.", "rates": "Transition-state theory from the free reactants over each saddle, with Eckart's tunnelling. That is in series with their meeting, as hard spheres 5 Å across, and with the products' parting, by detailed balance with such a meeting (or for a single product, with its falling apart at kT/h). They're forward rates, in the limit of high pressure, with any complex in a steady state. An error of 10 kJ/mol changes one eightfold at 300 °C. The shared entropies' error can be tenfold too, and isn't in the spread."}, "known_errors": ["Against measurements on small molecules, ωB97M-V missed three of our five marks. Its reaction enthalpies are off by 7 kJ/mol on average (8%) in 27 cases with no transition metal, which passed, and by 20 (24%) in 14 with one, which missed. Its 16 rates of abstraction are off threefold on average, which passed. Its 12 other rates are off twentyfold, and their changes between like cases by 106%, which missed. The worst are its only two of transition metals: Ti(NMe2)4 with NH3 is ten million times too slow, for no known reason, and Fe(CO)4 with H2, which changes spin, 20,000 times too fast. Its 20 activation energies are off by 7 kJ/mol (42%), which missed. In that order CCSD(T), which lacks that Ti case, is off by 6%, 16%, elevenfold, eightfold and 21%. Four more cases have no calculated rate. Nearly all the rates are of silanes and germanes, and none is of Mo, W, Ru, Rh or Ir, nor of an exchange between centres, a silylation, an addition to an oxo or a transfer of O.", "In 47 random cases with a rate, most of them small, a separate search from other random starts gave one over ten times higher in 1 (2%), by 300,000 times, and over ten times lower in 2.", "DFT refines only the potential's lowest saddle for a stage, unless that fails. "], "molecules": {"TiClI3": {"spin": "singlet", "reacting_bonds": ["Ti–I 2.49 Å, order 1.32"], "dipole_D": 0.54, "symmetry_number": 3}, "HCl": {"spin": "singlet", "reacting_bonds": ["H–Cl 1.28 Å, order 0.99"], "dipole_D": 1.26, "symmetry_number": 1}, "TiCl2I2": {"spin": "singlet", "reacting_bonds": ["Ti–Cl 2.15 Å, order 1.22"], "dipole_D": 0.63, "symmetry_number": 2}, "HI": {"spin": "singlet", "reacting_bonds": ["H–I 1.61 Å, order 0.99"], "dipole_D": 0.51, "symmetry_number": 1}}, "reaction_enthalpy_at_298_K_kJ_mol": {"ωB97M-V": -14.3, "PBE0-D3(BJ)": -7.0, "r²SCAN-D4": -11.3, "CCSD(T)": -2.4, "range": "11.9 kJ/mol, 136% of their mean size", "signs": "agree"}, "of_which_zero_point_kJ_mol": -2.0, "reaction_entropy_at_298_K_J_mol_K": 9.1, "ωB97M-V_reaction_free_energy_at_1_bar_kJ_mol": {"100 °C": -18.0, "200 °C": -19.4, "300 °C": -20.8, "400 °C": -22.2}, "paths": [{"whole_spin": "singlet", "tries": 192, "path": "The lowest found. A lower one may exist.", "stages": [{"saddle_between": "the reactants' complex and the products' complex, by descents in DFT", "imaginary_mode_cm-1": "588i", "enthalpy_over_the_free_reactants_at_298_K_kJ_mol": {"ωB97M-V": 57.9, "PBE0-D3(BJ)": 39.7, "r²SCAN-D4": 38.8, "CCSD(T)": 59.7, "range": "20.9 kJ/mol, 43% of their mean size", "signs": "agree"}, "of_which_zero_point_kJ_mol": -5.5, "entropy_at_298_K_J_mol_K": -131.7, "parting": ["Ti–I 2.85 Å, order 0.65", "H–Cl 1.59 Å, order 0.39"], "forming": ["Ti–Cl 2.41 Å, order 0.73", "H–I 1.83 Å, order 0.53"], "charge_on_the_first_reactants_atoms_e": -0.01, "structure_Å": "Ti 0.00 0.00 0.00; Cl -0.64 1.76 -1.08; I -2.14 -0.50 1.24; I 2.24 -0.20 -1.76; I 1.44 0.68 1.92; Cl 0.01 -2.32 -0.64; H 1.27 -1.71 -1.40"}]}], "rates": {"°C": [100, 200, 300, 400], "log10_rate_constant_cm3_per_molecule_and_s": {"ωB97M-V": [-21.3, -19.4, -18.1, -17.2], "PBE0-D3(BJ)": [-18.7, -17.4, -16.5, -15.8], "r²SCAN-D4": [-18.6, -17.3, -16.4, -15.7], "CCSD(T)": [-21.6, -19.6, -18.3, -17.4], "range": [3.0, 2.3, 1.9, 1.7]}, "ωB97M-V_log10_chance_per_collision": [-11.9, -10.0, -8.8, -7.9], "ωB97M-V_limited_at_300_°C_by": "a saddle", "ωB97M-V_tunnelling_factor_at_the_highest_saddle": [1.3, 1.2, 1.1, 1.1]}, "doubts": ["Some of these results are doubtful; see the notes after them."], "notes_on_the_results": {"doubts": ["TiClI3 didn't converge in PW6B95-D3(BJ)."]}, "run_times": ["search over shapes, conformers and spins, with the learned potential OrbMol-v2, 4 runs (2 to 5 atoms): 7 to 19 s each on 4 vCPUs (AMD EPYC, Intel Xeon).", "ωB97X-D3(BJ) relaxations and vibrations, and single points in four functionals, in PySCF, 2 runs (5 atoms): 281 to 1,438 s each on 8 vCPUs (AMD EPYC).", "ωB97X-D3(BJ) relaxations and vibrations, and single points in four functionals, in PySCF, 2 runs (2 atoms): 8 to 11 s each on 4 vCPUs (AMD EPYC).", "search for a reaction's path, with the learned potential OrbMol-v2, 2 runs (7 atoms): 175 to 290 s each on 16 vCPUs (AMD EPYC).", "ωB97X-D3(BJ) saddle search and vibrations, and single points in four functionals, in PySCF (7 atoms): 2,843 s on 8 vCPUs (AMD EPYC).", "CCSD(T) in a triple-zeta basis, and MP2 in that and a quadruple-zeta one, in PySCF, 3 runs (5 to 7 atoms): 849 to 3,450 s each on 16 vCPUs (AMD EPYC).", "CCSD(T) in a triple-zeta basis, and MP2 in that and a quadruple-zeta one, in PySCF, 2 runs (2 atoms): 4 to 5 s each on 4 vCPUs (AMD EPYC)."]}